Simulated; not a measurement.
{"material": "I4/mcm Mo₂B(001) on P2₁/c ZnAs₂(100)", "family": "metals on semiconductors and insulators", "design": {"substrate": "ZnAs2", "film": "Mo2B", "fit": 1}, "method": "One abrupt interface between two stoichiometric slabs in vacuum, at 0 K, with the film strained to the substrate. Indices are on the axes of each space group's standard setting. Each crystal was relaxed beforehand in r²SCAN+rVV10 in VASP. The learned potential PET-MAD ranked its faces and endings, and with D3 chose the arrangement, and but for magnetic metals and some other magnets set the film's thinning and inner displacements and each slab's far face, which DFT holds as they are. r²SCAN+rVV10 in our DFT code (PAW, 480 eV, dipole correction) relaxed up to 6 Å on each side of the interface, and the same atoms of each slab alone, for up to three pairs of endings. The values are those of the pair with the highest work of separation less the cost of its two cuts, which is the potential's less what the bare slabs gain in DFT. Band edges are those of the unstrained bulk crystals in HSE06, plus any spin–orbit shift from r²SCAN in VASP, lined up by the atoms' potentials in each slab's middle, and followed to the interface along any field there.", "check_against_measurements": {"summary": "The barriers were compared with published measurements on 249 pairs, whatever face was measured and with a pair's two barriers related by its measured gap, and were 0.45 eV off for electrons and 0.53 for holes (root mean square), with the largest misses on wide gaps. Their differences between two substrates under one metal beat predicting none, though for electrons only narrowly without the gaps of over 5 eV, but those between two metals on one substrate didn't: they were 0.44 eV off against 0.38, though 70% of those measured at 0.2 eV or more had the right sign. The works were compared with those of 62 pairs, mostly from liquid drops on ceramics or glass and then raised by 28% (the median by which the solid metals' calculated surface energies exceed their liquids' measured surface tensions), and were 0.76 J/m² too high on average, most of all on nitrides, SiC and diamond, and their differences were worse than predicting none (1.04 against 0.54 J/m²). The dipole is unchecked. Where two metals' barriers were calculated to differ by 0.65 eV or more, the measured difference was typically a third of that, so a ranking of metals is the calculation's, and may not hold in real contacts. The 25 electron barriers that were calculated at 0.6 eV or less, with 1.5 eV or more for holes, were 0.5 eV too low on average. About a fifth of the library was added after this comparison: most of its magnets, ordered alloys and semimetals, every crystal of over 24 atoms, and those with Pr, Nd or a noble gas. Eleven electron barriers with those metals, seven of them Cr's, were then 0.77 eV off, or 0.43 without Cr on BN, which was 2.2 eV too low. Three more were stopped unfinished.", "properties": {"electron barrier": {"bar": "missed, with an error in a change of substrate of 0.63 eV, against a bar of 0.40 and 1.31 for predicting no change", "least_change_taken_as_resolved": "0.65 eV"}, "hole barrier": {"bar": "missed, with an error in a change of substrate of 0.80 eV, against a bar of 0.40 and 1.71 for predicting no change", "least_change_taken_as_resolved": "0.8 eV"}}, "failed": {"a barrier's change between two metals on one substrate": "an error of 0.44 eV, against a bar of 0.40 and 0.38 for predicting no change", "work of separation": "an error in a change of 1.04 J/m², against a bar of 0.45 and 0.54 for predicting no change"}}, "known_limit": "Against measurements of liquid metals on crystals with a gap, this method's works of separation did worse than predicting no change. They are those of ideal, clean faces, and can be many times the measured ones, above all on diamond, SiC and nitrides.", "warnings": ["Nothing tests how far the two crystals would react in time, or whether this interface could be grown. Other faces, endings or oxygen contents can give very different values."], "caution": "Some of these results are doubtful; see the notes after them.", "substrate": {"formula": "ZnAs2", "space_group": "P2_1/c", "lattice_lengths_A": [9.262, 7.651, 7.978], "face": "(100)", "cells_in_the_ending": 1, "outer_planes_before_relaxing": "Zn₂As₂, As₄ at 1.3 Å, Zn₂As₂ at 2.8 Å", "on_the_relaxed_bare_face": "each element's outermost atom lies at a depth of 0.0 Å for As and 0.5 Å for Zn", "hse06_gap_eV": 0.88, "r2scan_rvv10_gap_without_spin_orbit_coupling_eV": 0.49, "spin_orbit_coupling_included": true, "bare_ionisation_energy_eV": 4.61, "bare_electron_affinity_eV": 3.73}, "film": {"formula": "Mo2B", "space_group": "I4/mcm", "lattice_lengths_A": [5.533, 5.533, 4.753], "face": "(001)", "cells_in_the_ending": 1, "outer_planes_before_relaxing": "Mo₄, B₂ at 1.2 Å, Mo₄ at 2.4 Å", "on_the_relaxed_bare_face": "each element's outermost atom lies at a depth of 0.0 Å for Mo and 0.8 Å for B", "note": "The lattice lengths are the unstrained crystal's, and the bare levels the strained film's.", "bare_work_function_eV": 4.96}, "fit": "2 cells of Mo₂B(001) on 1 of ZnAs₂(100), with [110] along [010], in 61.0 Å² and 132 atoms; the film is strained by +1.9% and −2.2% in the plane and +0.1% along its normal", "values": {"electron_barrier_eV": 0.61, "hole_barrier_eV": 0.27, "work_of_separation_J_per_m2": 2.52, "shortest_distance_across_A": 2.44, "interface_dipole_eV": 0.63}, "standard_errors": {}, "definitions": {"electron_barrier_eV": "The substrate's conduction edge less the Fermi level.", "hole_barrier_eV": "The Fermi level less the substrate's valence edge.", "work_of_separation_J_per_m2": "The energy to part the interface into two relaxed slabs, with the film still strained.", "shortest_distance_across_A": "The shortest distance between an atom of the substrate and one of the film.", "interface_dipole_eV": "How far joining raises the film's levels against the substrate's, from where a common vacuum level puts them."}, "search": ["the learned potential PET-MAD, with D3's dispersion, relaxed 30 placings of 3 pairs of endings, and has a work of separation of 2.53 J/m² for this one", "ZnAs₂ ends, before relaxing and in one cell of its face, in Zn₂As₂, As₄ at 1.3 Å, Zn₂As₂ at 2.8 Å", "Mo₂B ends, before relaxing and in one cell of its face, in Mo₄, B₂ at 1.2 Å, Mo₄ at 2.4 Å"], "other_endings": ["in the same DFT with Mo₂B ending in B, Mo₄ at 1.2 Å, B₂ at 2.4 Å (the cut goes through a plane of B₂, and leaves it partly filled, with B), which ranks 0.60 J/m² behind: electron barrier 0.63 eV, hole barrier 0.25 eV, dipole +0.71 eV and work of separation 1.90 J/m², with a bare work function of 5.06 eV for Mo₂B and B–Zn nearest across (its joined cell's furthest atom, of As, moved 1.11 Å)", "in the same DFT with Mo₂B ending in B₂, Mo₄ at 1.2 Å, B₂ at 2.4 Å, which ranks 1.02 J/m² behind: electron barrier 0.56 eV, hole barrier 0.32 eV, dipole +0.86 eV and work of separation 1.52 J/m², with a bare work function of 5.15 eV for Mo₂B and Mo–As nearest across (its joined cell's furthest atom, of B, moved 0.74 Å)"], "bonding": "shortest distance across 2.44 Å (Mo–As, the film's atom first); contacts within 1.17 times their covalent radii and 0.7 Å of both atoms' shortest: Mo–As 21.3 per nm² at 2.44–2.94 Å, Mo–Zn 8.2 per nm² at 2.61–2.90 Å", "structure": {"cell_A": [[7.651, 0.0, 0.0], [0.0, 7.978, 0.0], [0.0, 0.0, 50.4]], "symbols": "Zn Zn As As As As As As Zn Zn As As As As Zn Zn As As As As As As Zn Zn Zn Zn As As As As As As Zn Zn As As As As Zn Zn As As As As As As Zn Zn Zn Zn As As As As As As Zn Zn As As As As Zn Zn As As As As As As Zn Zn B B Mo Mo Mo Mo B B Mo Mo Mo Mo B B Mo Mo Mo Mo B B Mo Mo Mo Mo B B Mo Mo Mo Mo B B Mo Mo Mo Mo B B Mo Mo Mo Mo B B Mo Mo Mo Mo B B Mo Mo Mo Mo B B Mo Mo Mo Mo", "substrate_atoms": 72, "positions_from_the_learned_potential_A": [[4.9, 4.98, 7.27], [6.58, 0.99, 7.27], [4.22, 0.97, 6.72], [7.25, 4.96, 6.72], [3.85, 2.94, 8.14], [7.62, 6.94, 8.14], [3.89, 7.01, 8.2], [7.59, 3.02, 8.2], [1.9, 6.97, 9.61], [1.92, 2.98, 9.61], [5.69, 3.0, 9.76], [5.79, 6.99, 9.76], [1.95, 4.98, 10.94], [1.87, 0.99, 10.94], [5.75, 1.01, 11.11], [5.72, 4.99, 11.11], [3.74, 1.01, 12.5], [0.09, 5.0, 12.5], [3.77, 4.97, 12.54], [0.06, 0.98, 12.54], [3.25, 6.99, 13.83], [0.57, 3.0, 13.83], [3.05, 2.98, 13.86], [0.77, 6.97, 13.86], [4.6, 6.98, 15.87], [6.88, 2.99, 15.87], [4.4, 2.98, 15.9], [7.08, 6.96, 15.9], [3.88, 4.99, 17.19], [7.59, 1.01, 17.19], [3.91, 0.97, 17.23], [7.57, 4.96, 17.23], [1.91, 0.99, 18.65], [1.92, 4.98, 18.65], [5.7, 4.98, 18.78], [5.77, 0.99, 18.78], [1.95, 6.98, 20.0], [1.88, 2.99, 20.0], [5.74, 2.99, 20.12], [5.73, 6.98, 20.12], [3.74, 3.01, 21.55], [0.09, 7.0, 21.55], [3.77, 6.97, 21.59], [0.06, 2.98, 21.59], [3.25, 1.01, 22.88], [0.57, 5.0, 22.88], [3.05, 4.98, 22.91], [0.77, 0.99, 22.91], [4.6, 1.0, 24.91], [6.88, 4.99, 24.91], [4.4, 4.97, 24.94], [7.08, 0.98, 24.94], [3.88, 6.99, 26.23], [7.59, 3.0, 26.23], [3.91, 2.97, 26.27], [7.57, 6.96, 26.27], [1.98, 2.98, 27.68], [1.87, 6.98, 27.68], [5.73, 6.98, 27.84], [5.72, 2.93, 27.85], [1.54, 1.04, 29.02], [2.44, 5.08, 29.01], [5.81, 4.96, 29.11], [5.67, 0.94, 29.28], [5.32, 5.47, 31.53], [6.62, 1.12, 31.57], [3.43, 0.53, 30.45], [0.4, 4.3, 29.98], [3.93, 2.68, 31.54], [0.25, 6.15, 31.56], [2.83, 6.2, 31.27], [1.25, 2.3, 31.2], [0.84, 7.97, 43.68], [0.84, 3.99, 43.64], [0.23, 1.99, 42.99], [1.44, 5.98, 42.99], [6.57, 7.33, 42.97], [2.75, 0.64, 42.97], [0.84, 3.98, 41.75], [0.84, 7.98, 41.86], [0.24, 6.02, 40.64], [1.43, 1.95, 40.64], [2.71, 7.34, 40.63], [6.62, 0.63, 40.63], [0.84, 7.98, 39.25], [0.84, 3.99, 39.61], [0.22, 2.05, 38.25], [1.46, 5.93, 38.24], [6.51, 7.33, 38.25], [2.82, 0.64, 38.25], [0.83, 3.98, 36.87], [0.84, 7.97, 37.26], [0.21, 6.05, 35.89], [1.46, 1.92, 35.88], [2.69, 7.37, 35.84], [6.65, 0.62, 35.85], [0.86, 0.01, 34.42], [0.83, 3.99, 34.92], [0.23, 2.08, 33.6], [1.5, 5.88, 33.65], [6.49, 7.37, 33.39], [2.9, 0.6, 33.33], [4.66, 3.99, 43.68], [4.66, 7.97, 43.64], [4.06, 5.98, 42.99], [5.27, 1.99, 42.99], [2.75, 3.34, 42.97], [6.58, 4.63, 42.97], [4.66, 7.97, 41.75], [4.66, 3.99, 41.86], [4.06, 2.03, 40.64], [5.26, 5.94, 40.64], [6.53, 3.35, 40.63], [2.8, 4.62, 40.63], [4.66, 3.99, 39.25], [4.66, 7.98, 39.61], [4.05, 6.04, 38.24], [5.28, 1.93, 38.24], [2.68, 3.33, 38.26], [6.64, 4.64, 38.26], [4.67, 7.98, 36.86], [4.67, 3.98, 37.27], [4.03, 2.05, 35.88], [5.29, 5.92, 35.88], [6.5, 3.33, 35.89], [2.81, 4.64, 35.93], [4.65, 3.98, 34.52], [4.67, 0.0, 34.77], [4.07, 6.0, 33.6], [5.23, 1.97, 33.57], [2.59, 3.38, 33.57], [6.69, 4.53, 33.51]], "relaxed_positions_A": [[4.9, 4.98, 7.27], [6.58, 0.99, 7.27], [4.22, 0.97, 6.72], [7.25, 4.96, 6.72], [3.85, 2.94, 8.14], [7.62, 6.94, 8.14], [3.89, 7.01, 8.2], [7.59, 3.02, 8.2], [1.9, 6.97, 9.61], [1.92, 2.98, 9.61], [5.69, 3.0, 9.76], [5.79, 6.99, 9.76], [1.95, 4.98, 10.94], [1.87, 0.99, 10.94], [5.75, 1.01, 11.11], [5.72, 4.99, 11.11], [3.74, 1.01, 12.5], [0.09, 5.0, 12.5], [3.77, 4.97, 12.54], [0.06, 0.98, 12.54], [3.25, 6.99, 13.83], [0.57, 3.0, 13.83], [3.05, 2.98, 13.86], [0.77, 6.97, 13.86], [4.6, 6.98, 15.87], [6.88, 2.99, 15.87], [4.4, 2.98, 15.9], [7.08, 6.96, 15.9], [3.88, 4.99, 17.19], [7.59, 1.01, 17.19], [3.91, 0.97, 17.23], [7.57, 4.96, 17.23], [1.91, 0.99, 18.65], [1.92, 4.98, 18.65], [5.7, 4.98, 18.78], [5.77, 0.99, 18.78], [1.95, 6.98, 20.0], [1.88, 2.99, 20.0], [5.74, 2.99, 20.12], [5.73, 6.98, 20.12], [3.74, 3.01, 21.55], [0.09, 7.0, 21.55], [3.77, 6.97, 21.59], [0.06, 2.98, 21.59], [3.25, 1.01, 22.88], [0.57, 5.0, 22.88], [3.05, 4.98, 22.91], [0.77, 0.99, 22.91], [4.6, 1.0, 24.91], [6.88, 4.99, 24.91], [4.4, 4.97, 24.94], [7.08, 0.98, 24.94], [3.88, 6.99, 26.23], [7.59, 3.0, 26.23], [3.91, 2.97, 26.27], [7.57, 6.96, 26.27], [1.97, 2.86, 27.71], [1.88, 7.01, 27.71], [5.7, 7.01, 27.82], [5.7, 2.92, 27.85], [1.56, 0.96, 29.2], [2.42, 4.99, 28.92], [5.72, 4.98, 29.07], [5.56, 0.93, 29.33], [5.39, 5.66, 31.53], [6.65, 1.15, 31.6], [3.4, 0.44, 30.73], [0.32, 4.46, 29.96], [4.03, 2.7, 31.52], [0.39, 6.3, 31.55], [2.85, 5.11, 31.34], [1.19, 2.47, 31.21], [0.86, 8.05, 43.71], [0.86, 4.06, 43.67], [0.26, 2.07, 43.01], [1.47, 6.06, 43.01], [6.6, 7.4, 43.0], [2.78, 0.72, 43.0], [0.86, 4.06, 41.78], [0.86, 8.05, 41.88], [0.27, 6.1, 40.67], [1.46, 2.03, 40.67], [2.73, 7.42, 40.65], [6.65, 0.7, 40.65], [0.86, 8.05, 39.28], [0.86, 4.06, 39.63], [0.25, 2.14, 38.29], [1.49, 5.99, 38.26], [6.53, 7.4, 38.28], [2.85, 0.72, 38.29], [0.85, 4.07, 36.88], [0.86, 8.05, 37.31], [0.23, 6.14, 35.9], [1.49, 1.99, 35.94], [2.68, 7.44, 35.9], [6.7, 0.7, 35.88], [0.92, 0.12, 34.45], [0.85, 4.07, 34.94], [0.25, 2.14, 33.62], [1.56, 6.02, 33.67], [6.52, 7.41, 33.44], [2.93, 0.72, 33.39], [4.69, 4.06, 43.71], [4.69, 8.05, 43.67], [4.09, 6.06, 43.01], [5.29, 2.07, 43.01], [2.78, 3.41, 43.0], [6.6, 4.7, 43.0], [4.69, 8.05, 41.78], [4.69, 4.06, 41.88], [4.09, 2.11, 40.67], [5.29, 6.01, 40.67], [6.56, 3.43, 40.65], [2.82, 4.69, 40.65], [4.69, 4.06, 39.28], [4.69, 8.05, 39.63], [4.08, 6.12, 38.27], [5.3, 2.0, 38.27], [2.7, 3.42, 38.29], [6.68, 4.71, 38.29], [4.7, 8.05, 36.85], [4.69, 4.06, 37.3], [4.06, 2.15, 35.9], [5.3, 5.99, 35.87], [6.5, 3.42, 35.9], [2.85, 4.72, 35.91], [4.69, 4.09, 34.49], [4.69, 0.09, 34.82], [4.07, 6.12, 33.57], [5.3, 2.06, 33.62], [2.61, 3.39, 33.58], [6.74, 4.66, 33.49]], "largest_force_eV_per_A": 0.044}, "notes_on_the_results": {"warnings": ["The joined cell has rearranged, moving an atom of As in ZnAs₂ by 2.0 Å, and another search could end elsewhere."]}, "run_times": ["structure search with the learned potential PET-MAD and D3 (132 atoms): 313 s on 16 vCPUs (Intel Xeon).", "r²SCAN+rVV10 potentials and edges of a bulk crystal in our DFT code (24 atoms): 14 s on 16 vCPUs (AMD EPYC).", "HSE06 band edges of a bulk crystal in our DFT code (24 atoms): 10 s on 60 vCPUs (AMD EPYC).", "r²SCAN+rVV10 relaxation of a slab in our DFT code, 7 runs (60 to 132 atoms): 53 to 466 s each on 16 vCPUs (AMD EPYC, Intel Xeon).", "r²SCAN+rVV10 single point of a slab in our DFT code, 7 runs (60 to 132 atoms): 38 to 697 s each on 16 vCPUs (Intel Xeon)."]}